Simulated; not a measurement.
{"series": "Local modes of an interstitial atom in bulk 2H-MoS₂", "what_changes": "the atom, with its charge", "about": "These values are gathered from the members' own records, and the series may have further members that aren't given here. A pair of members is compared in the methods that have both. The methods disagree on it if two put it in opposite orders, each by more than any stated margin, and it's otherwise too close to tell if one is within that margin. Signs are counted likewise. A percentage is null where the mean size is within the margin. Agreement between methods doesn't show that they're right.", "quantities": [{"quantity": "the harmonic wavenumber of the highest local vibrational mode of the defect's light atoms and their neighbours, in cm⁻¹", "methods_and_checks": ["Plane-wave PAW DFT in VASP, by finite displacements, in cells of 64 to 224 sites. Each method relaxes the defect itself, on one fixed lattice. A mode counts as local only outside the host's phonon bands, so a defect with none may still vibrate faster than one whose mode lies in a gap between them. Another method's value is for the mode that is highest in r²SCAN, though it may not be that method's own highest. It's r²SCAN's value times their ratio, which may be from a smaller cell or fewer k-points. A small v is a vacancy. For modes of H, r²SCAN passed a check against 43 measured lines, mostly stretches, in Si, Ge, III–V and II–VI compounds and oxides. Taking the anharmonic fundamental where one is given, it was 3.3% off on average and 12% at worst, and its changes between defects in one host were 15% off, with the right sign in all 61 that were over 3%. Ten of those stretches have only a harmonic value, which was 5% too high on average. With the same anharmonic shifts, HSE06 was about 4% off (mostly too high), PBEsol 6% (mostly too low) and RPBE 3%."], "members": [{"member": "H_i(+1)", "note": "In r²SCAN it lies 416% above the host's phonon bands. The light atom with the largest share is H (97%), which is nearest to S at 1.36 Å.", "r²SCAN": 2457.0, "HSE06": 2495.0, "PBEsol": 2259.0, "RPBE": 2377.0}, {"member": "H_i(-1)", "note": "In r²SCAN it lies 280% above the host's phonon bands. The light atom with the largest share is H (98%), which is nearest to S at 1.43 Å.", "r²SCAN": 1809.0, "HSE06": 1987.0, "PBEsol": 1468.0, "RPBE": 1645.0}, {"member": "H_i(0)", "note": "In r²SCAN it lies 339% above the host's phonon bands. The light atom with the largest share is H (98%), which is nearest to S at 1.40 Å.", "r²SCAN": 2088.0, "HSE06": 2246.0, "PBEsol": 1764.0, "RPBE": 1944.0}], "agreement": {"margin": 10.0, "all methods": {"on_each_member's_sign": {"agree": 3, "disagree": 0}, "on_each_pair's_order": {"agree": 3, "disagree": 0}}, "HSE06 against r²SCAN": {"on_each_member's_sign": {"agree": 3, "disagree": 0}, "on_each_pair's_order": {"agree": 3, "disagree": 0}, "mean_difference": 125.0, "mean_absolute_difference_as_percent_of_the_mean_size": 5.9, "mean_absolute_difference_in_changes_between_members_as_percent_of_their_mean_size": 21.6}, "PBEsol against r²SCAN": {"on_each_member's_sign": {"agree": 3, "disagree": 0}, "on_each_pair's_order": {"agree": 3, "disagree": 0}, "mean_difference": -288.0, "mean_absolute_difference_as_percent_of_the_mean_size": 13.6, "mean_absolute_difference_in_changes_between_members_as_percent_of_their_mean_size": 22.1}, "RPBE against r²SCAN": {"on_each_member's_sign": {"agree": 3, "disagree": 0}, "on_each_pair's_order": {"agree": 3, "disagree": 0}, "mean_difference": -129.0, "mean_absolute_difference_as_percent_of_the_mean_size": 6.1, "mean_absolute_difference_in_changes_between_members_as_percent_of_their_mean_size": 13.0}}}]}